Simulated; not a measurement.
{"material": "Pm-3m TiRu(100) on Pca2₁ HfO₂(100)", "family": "metals on semiconductors and insulators", "design": {"substrate": "HfO2 Pca2_1", "film": "TiRu", "fit": 1}, "method": "One abrupt interface between two stoichiometric slabs in vacuum, at 0 K, with the film strained to the substrate. Indices are on the axes of each space group's standard setting. Each crystal was relaxed beforehand in r²SCAN+rVV10 in VASP. The learned potential PET-MAD ranked its faces and endings, and with D3 chose the arrangement, and but for magnetic metals and some other magnets set the film's thinning and inner displacements and each slab's far face, which DFT holds as they are. r²SCAN+rVV10 in our DFT code (PAW, 480 eV, dipole correction) relaxed up to 6 Å on each side of the interface, and the same atoms of each slab alone, for up to three pairs of endings. The values are those of the pair with the highest work of separation less the cost of its two cuts, which is the potential's less what the bare slabs gain in DFT. Band edges are those of the unstrained bulk crystals in HSE06, plus any spin–orbit shift from r²SCAN in VASP, lined up by the atoms' potentials in each slab's middle, and followed to the interface along any field there.", "check_against_measurements": {"summary": "The barriers were compared with published measurements on 249 pairs, whatever face was measured and with a pair's two barriers related by its measured gap, and were 0.45 eV off for electrons and 0.53 for holes (root mean square), with the largest misses on wide gaps. Their differences between two substrates under one metal beat predicting none, though for electrons only narrowly without the gaps of over 5 eV, but those between two metals on one substrate didn't: they were 0.44 eV off against 0.38, though 70% of those measured at 0.2 eV or more had the right sign. The works were compared with those of 62 pairs, mostly from liquid drops on ceramics or glass and then raised by 28% (the median by which the solid metals' calculated surface energies exceed their liquids' measured surface tensions), and were 0.76 J/m² too high on average, most of all on nitrides, SiC and diamond, and their differences were worse than predicting none (1.04 against 0.54 J/m²). The dipole is unchecked. Where two metals' barriers were calculated to differ by 0.65 eV or more, the measured difference was typically a third of that, so a ranking of metals is the calculation's, and may not hold in real contacts. The 25 electron barriers that were calculated at 0.6 eV or less, with 1.5 eV or more for holes, were 0.5 eV too low on average. About a fifth of the library was added after this comparison: most of its magnets, ordered alloys and semimetals, every crystal of over 24 atoms, and those with Pr, Nd or a noble gas. Eleven electron barriers with those metals, seven of them Cr's, were then 0.77 eV off, or 0.43 without Cr on BN, which was 2.2 eV too low. Three more were stopped unfinished.", "properties": {"electron barrier": {"bar": "missed, with an error in a change of substrate of 0.63 eV, against a bar of 0.40 and 1.31 for predicting no change", "least_change_taken_as_resolved": "0.65 eV"}, "hole barrier": {"bar": "missed, with an error in a change of substrate of 0.80 eV, against a bar of 0.40 and 1.71 for predicting no change", "least_change_taken_as_resolved": "0.8 eV"}}, "failed": {"a barrier's change between two metals on one substrate": "an error of 0.44 eV, against a bar of 0.40 and 0.38 for predicting no change", "work of separation": "an error in a change of 1.04 J/m², against a bar of 0.45 and 0.54 for predicting no change"}}, "known_limit": "Against measurements of liquid metals on crystals with a gap, this method's works of separation did worse than predicting no change. They are those of ideal, clean faces, and can be many times the measured ones, above all on diamond, SiC and nitrides.", "warnings": ["Nothing tests how far the two crystals would react in time, or whether this interface could be grown. Other faces, endings or oxygen contents can give very different values."], "caution": "Some of these results are doubtful; see the notes after them.", "substrate": {"formula": "HfO2", "space_group": "Pca2_1", "lattice_lengths_A": [5.223, 5.015, 5.037], "face": "(100)", "cells_in_the_ending": 1, "outer_planes_before_relaxing": "O, O at 0.5 Å, Hf at 1.1 Å, Hf at 1.4 Å (the cut goes through a plane of O₂, and leaves it partly filled, with O)", "on_the_relaxed_bare_face": "each element's outermost atom lies at a depth of 0.0 Å for O and 0.9 Å for Hf", "hse06_gap_eV": 6.04, "r2scan_rvv10_gap_without_spin_orbit_coupling_eV": 4.95, "spin_orbit_coupling_included": true, "bare_ionisation_energy_eV": 8.76, "bare_electron_affinity_eV": 2.72}, "film": {"formula": "TiRu", "space_group": "Pm-3m", "lattice_lengths_A": [3.064, 3.064, 3.064], "face": "(100)", "cells_in_the_ending": 1, "outer_planes_before_relaxing": "Ti, Ru at 1.5 Å", "on_the_relaxed_bare_face": "each element's outermost atom lies at a depth of 0.0 Å for Ti and 1.3 Å for Ru", "note": "The lattice lengths are the unstrained crystal's, and the bare levels the strained film's.", "bare_work_function_eV": 3.87}, "fit": "5 cells of TiRu(100) on 2 of HfO₂(100), with [012] along [011], in 50.5 Å² and 124 atoms; the film is strained by +4.0% and +3.5% in the plane and −1.0% along its normal", "values": {"electron_barrier_eV": 1.64, "hole_barrier_eV": 4.4, "work_of_separation_J_per_m2": 2.41, "shortest_distance_across_A": 1.88, "interface_dipole_eV": -0.48}, "standard_errors": {}, "definitions": {"electron_barrier_eV": "The substrate's conduction edge less the Fermi level.", "hole_barrier_eV": "The Fermi level less the substrate's valence edge.", "work_of_separation_J_per_m2": "The energy to part the interface into two relaxed slabs, with the film still strained.", "shortest_distance_across_A": "The shortest distance between an atom of the substrate and one of the film.", "interface_dipole_eV": "How far joining raises the film's levels against the substrate's, from where a common vacuum level puts them."}, "search": ["the learned potential PET-MAD, with D3's dispersion, relaxed 32 placings of 2 pairs of endings, and has a work of separation of 2.70 J/m² for this one", "HfO₂ ends, before relaxing and in one cell of its face, in O, O at 0.5 Å, Hf at 1.1 Å, Hf at 1.4 Å (the cut goes through a plane of O₂, and leaves it partly filled, with O)", "TiRu ends, before relaxing and in one cell of its face, in Ti, Ru at 1.5 Å"], "other_endings": ["in the same DFT with TiRu ending in Ru, Ti at 1.5 Å, which ranks 0.73 J/m² behind: electron barrier 1.69 eV, hole barrier 4.35 eV, dipole −0.42 eV and work of separation 1.67 J/m², with a bare work function of 3.99 eV for TiRu and Ru–O nearest across (its joined cell's furthest atom, of O, moved 0.81 Å)"], "bonding": "shortest distance across 1.88 Å (Ti–O, the film's atom first); contacts within 1.17 times their covalent radii and 0.7 Å of both atoms' shortest: Ti–O 11.9 per nm² at 1.88–2.16 Å", "structure": {"cell_A": [[5.015, 5.037, 0.0], [-5.015, 5.037, 0.0], [0.0, 0.0, 43.2]], "symbols": "O O Hf Hf O O O O Hf Hf O O O O Hf Hf O O O O Hf Hf O O O O Hf Hf O O O O Hf Hf O O O O Hf Hf O O O O Hf Hf O O O O Hf Hf O O O O Hf Hf O O O O Hf Hf O O O O Hf Hf O O O O Hf Hf O O O O Hf Hf O O Ru Ti Ru Ti Ru Ti Ru Ti Ru Ti Ru Ti Ru Ti Ru Ti Ru Ti Ru Ti Ru Ti Ru Ti Ru Ti Ru Ti Ru Ti Ru Ti Ru Ti Ru Ti Ru Ti Ru Ti", "substrate_atoms": 84, "positions_from_the_learned_potential_A": [[0.01, 8.85, 6.7], [-2.55, 6.16, 6.88], [1.2, 2.53, 7.63], [-1.22, 4.99, 7.81], [2.72, 3.43, 8.5], [0.08, 1.29, 8.75], [0.11, 3.79, 9.29], [-2.28, 5.88, 9.63], [-1.2, 7.55, 10.22], [-3.84, 5.01, 10.55], [2.18, 3.27, 11.12], [-0.18, 6.3, 11.54], [-0.19, 8.81, 11.85], [-2.87, 5.73, 12.34], [1.17, 2.52, 12.85], [-1.17, 5.04, 13.19], [2.87, 3.21, 13.71], [0.2, 1.26, 14.25], [0.2, 3.78, 14.41], [-2.15, 5.73, 14.95], [-1.17, 7.56, 15.46], [-3.85, 5.04, 15.81], [2.15, 3.21, 16.32], [-0.2, 6.3, 16.86], [-0.2, 8.82, 17.02], [-2.87, 5.73, 17.56], [1.17, 2.52, 18.08], [-1.17, 5.04, 18.42], [2.87, 3.21, 18.94], [0.18, 1.25, 19.5], [0.22, 3.78, 19.69], [-2.22, 5.77, 20.16], [-1.2, 7.55, 20.65], [-3.84, 5.02, 21.08], [2.23, 3.33, 21.64], [-0.16, 6.31, 21.9], [-0.2, 8.81, 22.47], [-2.8, 5.76, 22.78], [1.27, 2.47, 23.31], [-1.71, 4.23, 23.53], [2.87, 3.39, 24.28], [0.47, 1.01, 24.67], [0.01, 3.82, 6.7], [2.46, 6.16, 6.88], [1.2, 7.57, 7.63], [3.79, 4.99, 7.81], [-2.29, 3.43, 8.5], [0.08, 6.32, 8.75], [0.11, 8.83, 9.29], [2.74, 5.88, 9.63], [-1.2, 2.52, 10.22], [1.18, 5.01, 10.55], [-2.84, 3.27, 11.12], [-0.18, 1.26, 11.54], [-0.19, 3.77, 11.85], [2.15, 5.73, 12.34], [1.17, 7.56, 12.85], [3.85, 5.04, 13.19], [-2.15, 3.21, 13.71], [0.2, 6.3, 14.25], [0.2, 8.82, 14.41], [2.87, 5.73, 14.95], [-1.17, 2.52, 15.46], [1.17, 5.04, 15.81], [-2.87, 3.21, 16.32], [-0.2, 1.26, 16.86], [-0.2, 3.78, 17.02], [2.15, 5.73, 17.56], [1.17, 7.56, 18.08], [3.85, 5.04, 18.42], [-2.15, 3.21, 18.94], [0.18, 6.28, 19.44], [0.22, 8.8, 19.72], [2.83, 5.78, 20.25], [-1.15, 2.51, 20.67], [1.15, 5.04, 21.03], [-2.66, 3.37, 21.79], [-0.2, 1.25, 22.11], [-0.13, 3.72, 22.34], [2.02, 5.89, 23.13], [0.46, 7.17, 23.6], [3.83, 5.17, 23.68], [-3.22, 3.32, 24.62], [-0.72, 5.77, 24.45], [-2.9, 6.62, 36.5], [3.12, 3.59, 35.33], [-2.9, 6.62, 33.68], [3.13, 3.6, 32.25], [-2.89, 6.61, 30.67], [3.12, 3.59, 29.21], [-2.88, 6.6, 27.63], [3.04, 3.55, 26.19], [4.12, 5.61, 36.5], [0.11, 2.59, 35.33], [4.12, 5.61, 33.68], [0.12, 2.59, 32.25], [4.13, 5.61, 30.66], [0.13, 2.59, 29.2], [4.1, 5.6, 27.63], [0.08, 2.4, 26.15], [-1.89, 3.59, 36.5], [-0.89, 5.61, 35.33], [-1.89, 3.6, 33.68], [-0.88, 5.61, 32.25], [-1.89, 3.59, 30.67], [-0.88, 5.61, 29.26], [-1.86, 3.6, 27.67], [-0.76, 5.59, 26.34], [0.11, 7.62, 36.5], [-3.9, 4.6, 35.33], [0.11, 7.63, 33.68], [-3.89, 4.6, 32.25], [0.12, 7.63, 30.65], [-3.9, 4.61, 29.19], [0.12, 7.64, 27.61], [-4.03, 4.66, 26.08], [1.11, 4.6, 36.5], [2.12, 6.62, 35.33], [1.12, 4.61, 33.68], [2.12, 6.62, 32.25], [1.13, 4.6, 30.67], [2.12, 6.61, 29.21], [1.14, 4.59, 27.63], [2.23, 6.96, 26.19]], "relaxed_positions_A": [[0.01, 8.85, 6.7], [-2.55, 6.16, 6.88], [1.2, 2.53, 7.63], [-1.22, 4.99, 7.81], [2.72, 3.43, 8.5], [0.08, 1.29, 8.75], [0.11, 3.79, 9.29], [-2.28, 5.88, 9.63], [-1.2, 7.55, 10.22], [-3.84, 5.01, 10.55], [2.18, 3.27, 11.12], [-0.18, 6.3, 11.54], [-0.19, 8.81, 11.85], [-2.87, 5.73, 12.34], [1.17, 2.52, 12.85], [-1.17, 5.04, 13.19], [2.87, 3.21, 13.71], [0.2, 1.26, 14.25], [0.2, 3.78, 14.41], [-2.15, 5.73, 14.95], [-1.17, 7.56, 15.46], [-3.85, 5.04, 15.81], [2.15, 3.21, 16.32], [-0.2, 6.3, 16.86], [-0.2, 8.82, 17.02], [-2.87, 5.73, 17.56], [1.17, 2.52, 18.08], [-1.17, 5.04, 18.42], [2.87, 3.21, 18.94], [0.19, 1.25, 19.45], [0.23, 3.8, 19.68], [-2.2, 5.77, 20.12], [-1.18, 7.56, 20.66], [-3.82, 4.99, 21.07], [2.2, 3.26, 21.61], [-0.2, 6.31, 21.91], [-0.22, 8.82, 22.36], [-2.8, 5.68, 22.74], [1.26, 2.39, 23.31], [-1.77, 4.07, 23.5], [3.07, 3.13, 24.16], [0.56, 0.88, 24.63], [0.01, 3.82, 6.7], [2.46, 6.16, 6.88], [1.2, 7.57, 7.63], [3.79, 4.99, 7.81], [-2.29, 3.43, 8.5], [0.08, 6.32, 8.75], [0.11, 8.83, 9.29], [2.74, 5.88, 9.63], [-1.2, 2.52, 10.22], [1.18, 5.01, 10.55], [-2.84, 3.27, 11.12], [-0.18, 1.26, 11.54], [-0.19, 3.77, 11.85], [2.15, 5.73, 12.34], [1.17, 7.56, 12.85], [3.85, 5.04, 13.19], [-2.15, 3.21, 13.71], [0.2, 6.3, 14.25], [0.2, 8.82, 14.41], [2.87, 5.73, 14.95], [-1.17, 2.52, 15.46], [1.17, 5.04, 15.81], [-2.87, 3.21, 16.32], [-0.2, 1.26, 16.86], [-0.2, 3.78, 17.02], [2.15, 5.73, 17.56], [1.17, 7.56, 18.08], [3.85, 5.04, 18.42], [-2.15, 3.21, 18.94], [0.2, 6.29, 19.42], [0.22, 8.81, 19.66], [2.85, 5.75, 20.24], [-1.11, 2.51, 20.66], [1.18, 5.05, 21.14], [-2.65, 3.33, 21.7], [-0.18, 1.23, 22.08], [-0.14, 3.69, 22.33], [1.95, 5.76, 23.16], [0.13, 7.21, 23.69], [3.83, 5.16, 23.65], [-3.32, 3.17, 24.53], [-0.78, 5.55, 24.42], [-2.92, 6.47, 36.39], [3.1, 3.45, 35.22], [-2.91, 6.47, 33.57], [3.11, 3.45, 32.14], [-2.91, 6.47, 30.58], [3.1, 3.45, 29.12], [-2.89, 6.45, 27.59], [3.09, 3.37, 26.11], [4.11, 5.46, 36.39], [0.1, 2.44, 35.22], [4.11, 5.47, 33.57], [0.1, 2.44, 32.14], [4.11, 5.46, 30.56], [0.11, 2.44, 29.13], [4.05, 5.45, 27.53], [0.1, 2.24, 26.12], [-1.91, 3.45, 36.39], [-0.91, 5.46, 35.22], [-1.91, 3.45, 33.57], [-0.9, 5.46, 32.14], [-1.91, 3.45, 30.57], [-0.9, 5.47, 29.19], [-1.89, 3.46, 27.58], [-0.79, 5.43, 26.3], [0.09, 7.48, 36.39], [-3.92, 4.46, 35.22], [0.09, 7.48, 33.57], [-3.91, 4.46, 32.14], [0.1, 7.49, 30.56], [-3.92, 4.46, 29.11], [0.09, 7.48, 27.53], [-4.09, 4.56, 26.0], [1.1, 4.46, 36.39], [2.1, 6.47, 35.22], [1.1, 4.46, 33.57], [2.11, 6.47, 32.14], [1.11, 4.46, 30.57], [2.1, 6.45, 29.08], [1.12, 4.43, 27.56], [2.21, 6.93, 26.0]], "largest_force_eV_per_A": 0.055}, "notes_on_the_results": {"warnings": ["HfO₂'s bare levels, and so the dipole, are those of its partly filled plane, and may be far from a real surface's. So may the line-up, where the crystals hardly bond.", "The joined cell has rearranged, moving an atom of O in HfO₂ by 1.3 Å, and another search could end elsewhere."]}, "run_times": ["structure search with the learned potential PET-MAD and D3 (124 atoms): 256 s on 16 vCPUs (AMD EPYC).", "r²SCAN+rVV10 potentials and edges of a bulk crystal in our DFT code (12 atoms): 10 s on 16 vCPUs (Intel Xeon).", "HSE06 band edges of a bulk crystal in our DFT code (12 atoms): 11 s on 16 vCPUs (AMD EPYC).", "r²SCAN+rVV10 relaxation of a slab in our DFT code, 5 runs (40 to 124 atoms): 30 to 620 s each on 16 vCPUs (AMD EPYC).", "r²SCAN+rVV10 single point of a slab in our DFT code, 2 runs (124 atoms): 307 to 360 s each on 60 vCPUs (AMD EPYC, Intel Xeon).", "r²SCAN+rVV10 single point of a slab in our DFT code, 3 runs (40 to 84 atoms): 70 to 223 s each on 16 vCPUs (AMD EPYC)."]}